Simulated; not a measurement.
{"material": "I-42d ZnSnSb₂(110) on Pbcn CaB₂O₄(101)", "family": "junctions of semiconductors and insulators", "design": {"substrate": "CaB2O4", "film": "ZnSnSb2", "fit": 1}, "method": "One abrupt interface between two stoichiometric slabs in vacuum, at 0 K, with the film strained to the substrate. Indices are on the axes of each space group's standard setting. Each crystal was relaxed beforehand in r²SCAN+rVV10 in VASP. The learned potential PET-MAD ranked its faces and endings, and with D3 chose the arrangement, and but for magnetic metals and some other magnets set the film's thinning and inner displacements and each slab's far face, which DFT holds as they are. r²SCAN+rVV10 in our DFT code (PAW, 480 eV, dipole correction) relaxed up to 6 Å on each side of the interface, and the same atoms of each slab alone, for up to three pairs of endings. The values are those of the pair with the highest work of separation less the cost of its two cuts, which is the potential's less what the bare slabs gain in DFT. Band edges are those of the unstrained bulk crystals in HSE06, plus any spin–orbit shift from r²SCAN in VASP, lined up by the atoms' potentials in each slab's middle, and followed to the interface along any field there.", "check_against_measurements": {"summary": "The valence offsets were compared with published measurements on 103 pairs, whatever face was measured, and the conduction offsets on 40, many of them derived from measured gaps. They were 0.91 and 0.93 eV off (root mean square). Half of the valence offsets were within 0.38 eV, but 19 missed by over 1 eV, and the worst by 3.9 eV. Sorted afterwards, those with a face that is said to be made neutral by a partly filled plane, or with a warning of a field, did no better than predicting no change, and those with a gap of over 6 eV were about 1.2 eV off. The work and the dipole are unchecked. About a fifth of the library was added after this comparison: most of its magnets, ordered alloys and semimetals, every crystal of over 24 atoms, and those with Pr, Nd or a noble gas.", "properties": {"valence offset": {"bar": "missed, with a mean error in a change of 0.92 eV, against a bar of 0.35 and 1.76 for predicting no change", "least_change_taken_as_resolved": "0.95 eV"}, "conduction offset": {"bar": "missed, with a mean error in a change of 0.70 eV, against a bar of 0.35 and 1.42 for predicting no change", "least_change_taken_as_resolved": "0.95 eV"}}}, "known_limit": "Our DFT code often warns that a k-mesh, which is shifted off Γ, lacks the crystal's symmetry. For 107 bulk crystals with that warning, the HSE06 gaps were within 0.1 eV of VASP's. Its effect on the slabs is untested.", "warnings": ["Only those faces of CaB₂O₄ that have small cells were tried, so it may have one of lower energy.", "Nothing tests how far the two crystals would react in time, or whether this interface could be grown. Other faces, endings or oxygen contents can give very different values."], "caution": "Some of these results are doubtful; see the notes after them.", "substrate": {"formula": "CaB2O4", "space_group": "Pbcn", "lattice_lengths_A": [11.622, 4.276, 6.104], "face": "(101)", "cells_in_the_ending": 1, "outer_planes_before_relaxing": "O, BO at 0.4 Å, BO₂ at 0.9 Å, Ca₂ at 1.4 Å (the cut goes through a plane of BO₂, and leaves it partly filled, with BO)", "on_the_relaxed_bare_face": "each element's outermost atom lies at a depth of 0.0 Å for O, 0.3 Å for B and 1.5 Å for Ca", "hse06_gap_eV": 7.22, "r2scan_rvv10_gap_without_spin_orbit_coupling_eV": 5.96, "spin_orbit_coupling_included": false, "bare_ionisation_energy_eV": 8.23, "bare_electron_affinity_eV": 1.01}, "film": {"formula": "ZnSnSb2", "space_group": "I-42d", "lattice_lengths_A": [6.287, 6.287, 12.616], "face": "(110)", "cells_in_the_ending": 1, "outer_planes_before_relaxing": "ZnSnSb₂, ZnSnSb₂ at 2.3 Å", "on_the_relaxed_bare_face": "each element's outermost atom lies at a depth of 0.0 Å for Sb, 0.8 Å for Sn and 0.9 Å for Zn", "note": "The lattice lengths are the unstrained crystal's, and the bare levels the strained film's.", "hse06_gap_eV": 0.36, "r2scan_rvv10_gap_without_spin_orbit_coupling_eV": 0.23, "spin_orbit_coupling_included": true, "bare_ionisation_energy_eV": 4.61, "bare_electron_affinity_eV": 4.25}, "fit": "2 cells of ZnSnSb₂(110) on 2 of CaB₂O₄(101), with [1-10] along [010], in 112.3 Å² and 276 atoms; the film is strained by +4.0% and −3.8% in the plane and −0.7% along its normal", "values": {"valence_offset_eV": 4.07, "conduction_offset_eV": -2.79, "work_of_separation_J_per_m2": 0.6, "shortest_distance_across_A": 2.0, "interface_dipole_eV": 0.45, "alignment": "straddling (type I), with the lower conduction edge in ZnSnSb₂ and the higher valence edge in ZnSnSb₂"}, "standard_errors": {}, "definitions": {"valence_offset_eV": "The film's valence edge less the substrate's.", "conduction_offset_eV": "The film's conduction edge less the substrate's.", "work_of_separation_J_per_m2": "The energy to part the interface into two relaxed slabs, with the film still strained.", "shortest_distance_across_A": "The shortest distance between an atom of the substrate and one of the film.", "interface_dipole_eV": "How far joining raises the film's levels against the substrate's, from where a common vacuum level puts them."}, "search": ["the learned potential PET-MAD, with D3's dispersion, relaxed 32 placings, and has a work of separation of 0.62 J/m² for this one", "CaB₂O₄ ends, before relaxing and in one cell of its face, in O, BO at 0.4 Å, BO₂ at 0.9 Å, Ca₂ at 1.4 Å (the cut goes through a plane of BO₂, and leaves it partly filled, with BO)", "ZnSnSb₂ ends, before relaxing and in one cell of its face, in ZnSnSb₂, ZnSnSb₂ at 2.3 Å"], "other_endings": [], "bonding": "shortest distance across 2.00 Å (Zn–O, the film's atom first); contacts within 1.17 times their covalent radii and 0.7 Å of both atoms' shortest: Zn–O 0.9 per nm² at 2.00 Å, Sn–O 0.9 per nm² at 2.10 Å, Sb–Ca 3.6 per nm² at 3.43–3.56 Å", "structure": {"cell_A": [[8.553, 0.0, 0.0], [0.0, 13.127, 0.0], [0.0, 0.0, 53.76]], "symbols": "O O B O O B Ca Ca B O O B O O O O B O O B Ca Ca B O O B O O O O B O O B Ca Ca B O O B O O O O B O O B Ca Ca B O O B O O O O B O O B Ca Ca B O O B O O O O B O O B Ca Ca B O O B O O O O B O O B Ca Ca B O O B O O O O B O O B Ca Ca B O O B O O O O B O O B Ca Ca B O O B O O O O B O O B Ca Ca B O O B O O O O B O O B Ca Ca B O O B O O O O B O O B Ca Ca B O O B O O O O B O O B Ca Ca B O O B O O O O B O O B Ca Ca B O O B O O Sb Zn Sn Sb Sb Zn Sn Sb Sb Zn Sn Sb Sb Zn Sn Sb Sb Zn Sn Sb Sb Zn Sn Sb Sb Zn Sn Sb Sb Zn Sn Sb Sb Zn Sn Sb Sb Zn Sn Sb Sb Zn Sn Sb Sb Zn Sn Sb Sb Zn Sn Sb Sb Zn Sn Sb Sb Zn Sn Sb Sb Zn Sn Sb Sb Zn Sn Sb Sb Zn Sn Sb Sb Zn Sn Sb Sb Zn Sn Sb", "substrate_atoms": 196, "positions_from_the_learned_potential_A": [[1.17, 4.68, 6.83], [3.66, 6.22, 6.54], [0.72, 5.92, 6.75], [1.52, 7.07, 6.97], [3.32, 10.49, 7.6], [2.88, 7.03, 7.3], [0.98, 9.24, 7.92], [1.18, 2.99, 8.1], [2.9, 11.54, 8.25], [3.29, 7.84, 8.3], [1.51, 11.69, 8.46], [0.76, 12.79, 8.78], [3.65, 12.58, 8.85], [3.22, 3.16, 9.14], [1.2, 0.9, 9.06], [0.71, 4.46, 9.83], [3.61, 4.31, 9.71], [2.85, 5.35, 10.17], [0.98, 9.19, 10.2], [1.47, 5.5, 10.35], [3.3, 7.85, 10.55], [3.1, 1.23, 10.53], [1.42, 10.18, 10.96], [1.03, 6.56, 10.98], [2.8, 10.27, 11.18], [3.56, 11.36, 11.57], [0.66, 11.15, 11.62], [1.15, 1.69, 11.85], [3.12, 12.55, 11.95], [3.61, 3.09, 12.25], [0.72, 2.87, 12.28], [1.47, 3.96, 12.71], [3.29, 7.72, 12.9], [2.85, 4.06, 12.91], [0.98, 6.39, 13.28], [1.16, 12.95, 13.28], [2.85, 8.72, 13.65], [3.29, 5.05, 13.66], [1.47, 8.81, 13.85], [0.72, 9.9, 14.27], [3.61, 9.68, 14.3], [3.13, 0.26, 14.59], [1.15, 11.09, 14.67], [0.67, 1.67, 14.95], [3.56, 1.45, 14.98], [2.81, 2.54, 15.41], [0.99, 6.3, 15.6], [1.42, 2.64, 15.61], [3.3, 4.97, 15.98], [3.11, 11.53, 15.98], [1.42, 7.3, 16.35], [0.99, 3.64, 16.36], [2.81, 7.39, 16.55], [3.56, 8.48, 16.97], [0.67, 8.27, 17.01], [1.15, 11.97, 17.29], [3.13, 9.67, 17.37], [3.61, 0.25, 17.65], [0.72, 0.03, 17.69], [1.47, 1.12, 18.11], [3.29, 4.88, 18.3], [2.85, 1.22, 18.31], [0.98, 3.55, 18.68], [1.16, 10.11, 18.68], [2.85, 5.88, 19.05], [3.29, 2.22, 19.06], [1.47, 5.97, 19.25], [0.72, 7.06, 19.67], [3.61, 6.85, 19.71], [3.13, 10.51, 20.03], [1.15, 8.24, 20.12], [0.67, 11.92, 20.35], [3.57, 11.7, 20.38], [2.81, 12.8, 20.76], [0.99, 3.45, 20.99], [1.43, 12.89, 20.97], [3.3, 2.09, 21.35], [3.1, 8.68, 21.41], [1.42, 4.45, 21.73], [1.01, 0.78, 21.71], [2.81, 4.58, 21.91], [3.56, 5.62, 22.41], [0.67, 5.41, 22.42], [1.15, 9.05, 22.83], [3.16, 6.78, 22.93], [3.58, 10.45, 23.11], [0.69, 10.26, 23.16], [1.45, 11.36, 23.51], [3.36, 2.07, 23.61], [2.84, 11.49, 23.68], [0.98, 0.65, 24.0], [1.13, 7.14, 23.98], [2.96, 3.0, 24.46], [3.27, 12.58, 24.28], [1.58, 3.03, 24.78], [0.8, 4.12, 25.12], [3.73, 3.98, 25.05], [1.34, 5.33, 25.46], [5.44, 4.68, 6.83], [7.94, 6.22, 6.54], [5.0, 5.92, 6.75], [5.79, 7.07, 6.97], [7.59, 10.49, 7.6], [7.16, 7.03, 7.3], [5.26, 9.24, 7.92], [5.45, 2.99, 8.1], [7.18, 11.54, 8.25], [7.57, 7.84, 8.3], [5.79, 11.69, 8.46], [5.03, 12.79, 8.78], [7.93, 12.58, 8.85], [7.49, 3.16, 9.14], [5.47, 0.9, 9.06], [4.99, 4.46, 9.83], [7.88, 4.31, 9.71], [7.12, 5.35, 10.17], [5.26, 9.19, 10.2], [5.75, 5.5, 10.35], [7.58, 7.85, 10.55], [7.38, 1.23, 10.53], [5.7, 10.18, 10.96], [5.31, 6.56, 10.98], [7.08, 10.27, 11.18], [7.83, 11.36, 11.57], [4.94, 11.15, 11.62], [5.42, 1.69, 11.85], [7.4, 12.55, 11.95], [7.88, 3.09, 12.25], [4.99, 2.87, 12.28], [5.74, 3.96, 12.71], [7.57, 7.72, 12.9], [7.13, 4.06, 12.91], [5.25, 6.39, 13.28], [5.44, 12.95, 13.28], [7.13, 8.72, 13.65], [7.57, 5.05, 13.66], [5.74, 8.81, 13.85], [4.99, 9.9, 14.27], [7.88, 9.68, 14.3], [7.4, 0.26, 14.59], [5.43, 11.09, 14.67], [4.95, 1.67, 14.95], [7.84, 1.45, 14.98], [7.09, 2.54, 15.41], [5.26, 6.3, 15.6], [5.7, 2.64, 15.61], [7.58, 4.97, 15.98], [7.39, 11.53, 15.98], [5.7, 7.3, 16.35], [5.26, 3.64, 16.36], [7.09, 7.39, 16.55], [7.84, 8.48, 16.97], [4.95, 8.27, 17.01], [5.43, 11.97, 17.29], [7.4, 9.67, 17.37], [7.88, 0.25, 17.65], [4.99, 0.03, 17.69], [5.74, 1.12, 18.11], [7.57, 4.88, 18.3], [7.13, 1.22, 18.31], [5.25, 3.55, 18.68], [5.44, 10.11, 18.68], [7.13, 5.88, 19.05], [7.57, 2.22, 19.06], [5.74, 5.97, 19.25], [4.99, 7.06, 19.67], [7.88, 6.85, 19.71], [7.4, 10.51, 20.03], [5.42, 8.24, 20.11], [4.95, 11.92, 20.35], [7.84, 11.7, 20.38], [7.09, 12.8, 20.76], [5.27, 3.45, 21.0], [5.71, 12.89, 20.97], [7.58, 2.09, 21.35], [7.36, 8.68, 21.41], [5.7, 4.46, 21.72], [5.28, 0.78, 21.72], [7.08, 4.6, 21.91], [7.84, 5.62, 22.44], [4.94, 5.43, 22.37], [5.41, 9.03, 22.83], [7.45, 6.79, 22.96], [7.86, 10.45, 23.1], [4.96, 10.24, 23.16], [5.72, 11.35, 23.48], [7.69, 2.1, 23.6], [7.11, 11.5, 23.63], [5.28, 0.66, 23.99], [5.38, 7.1, 24.0], [7.24, 3.02, 24.43], [7.52, 12.61, 24.19], [5.86, 3.04, 24.68], [5.09, 4.13, 25.08], [8.0, 4.0, 25.06], [5.62, 5.32, 25.41], [5.7, 10.99, 47.19], [7.86, 3.06, 46.41], [3.7, 3.03, 46.41], [5.86, 4.47, 47.22], [8.08, 0.96, 44.88], [1.5, 12.32, 44.91], [5.79, 12.45, 44.77], [3.48, 0.93, 44.6], [5.68, 4.27, 42.7], [3.66, 2.6, 42.56], [3.66, 9.16, 42.56], [5.92, 10.83, 42.44], [3.78, 0.98, 40.48], [5.8, 12.44, 40.35], [1.52, 12.44, 40.35], [7.81, 0.98, 40.23], [5.67, 10.83, 38.27], [7.94, 2.6, 38.15], [3.66, 2.59, 38.15], [5.92, 4.26, 38.03], [8.06, 0.98, 36.07], [1.52, 12.44, 35.94], [5.8, 12.44, 35.94], [3.54, 0.98, 35.82], [5.67, 4.26, 33.86], [3.66, 2.6, 33.74], [3.66, 9.16, 33.74], [5.92, 10.83, 33.61], [3.78, 1.02, 31.66], [5.79, 12.49, 31.58], [1.52, 12.46, 31.55], [7.82, 1.02, 31.4], [5.64, 10.71, 29.62], [3.67, 9.01, 29.19], [3.68, 2.63, 29.31], [5.93, 4.3, 29.16], [8.05, 1.09, 27.1], [1.49, 12.79, 27.8], [5.89, 12.75, 27.79], [3.61, 0.96, 27.02], [1.42, 4.43, 47.19], [3.58, 9.62, 46.41], [7.97, 9.59, 46.41], [1.59, 11.03, 47.22], [3.8, 7.52, 44.88], [5.78, 5.76, 44.91], [1.51, 5.89, 44.77], [7.76, 7.5, 44.6], [1.4, 10.84, 42.7], [7.94, 9.16, 42.56], [7.94, 2.59, 42.56], [1.64, 4.26, 42.44], [8.06, 7.54, 40.48], [1.52, 5.88, 40.35], [5.8, 5.87, 40.35], [3.54, 7.55, 40.23], [1.4, 4.26, 38.27], [3.66, 9.16, 38.15], [7.94, 9.16, 38.15], [1.64, 10.83, 38.03], [3.78, 7.54, 36.07], [5.8, 5.88, 35.94], [1.52, 5.87, 35.94], [7.81, 7.55, 35.82], [1.4, 10.83, 33.86], [7.94, 9.16, 33.74], [7.94, 2.59, 33.74], [1.64, 4.26, 33.61], [8.06, 7.54, 31.66], [1.52, 5.86, 31.52], [5.8, 5.86, 31.51], [3.54, 7.53, 31.4], [1.39, 4.27, 29.43], [7.93, 2.58, 29.26], [7.93, 9.13, 29.31], [1.68, 10.73, 29.31], [3.71, 7.85, 26.91], [5.66, 6.11, 27.21], [1.53, 6.2, 27.34], [7.77, 7.73, 26.91]], "relaxed_positions_A": [[1.17, 4.68, 6.83], [3.66, 6.22, 6.54], [0.72, 5.92, 6.75], [1.52, 7.07, 6.97], [3.32, 10.49, 7.6], [2.88, 7.03, 7.3], [0.98, 9.24, 7.92], [1.18, 2.99, 8.1], [2.9, 11.54, 8.25], [3.29, 7.84, 8.3], [1.51, 11.69, 8.46], [0.76, 12.79, 8.78], [3.65, 12.58, 8.85], [3.22, 3.16, 9.14], [1.2, 0.9, 9.06], [0.71, 4.46, 9.83], [3.61, 4.31, 9.71], [2.85, 5.35, 10.17], [0.98, 9.19, 10.2], [1.47, 5.5, 10.35], [3.3, 7.85, 10.55], [3.1, 1.23, 10.53], [1.42, 10.18, 10.96], [1.03, 6.56, 10.98], [2.8, 10.27, 11.18], [3.56, 11.36, 11.57], [0.66, 11.15, 11.62], [1.15, 1.69, 11.85], [3.12, 12.55, 11.95], [3.61, 3.09, 12.25], [0.72, 2.87, 12.28], [1.47, 3.96, 12.71], [3.29, 7.72, 12.9], [2.85, 4.06, 12.91], [0.98, 6.39, 13.28], [1.16, 12.95, 13.28], [2.85, 8.72, 13.65], [3.29, 5.05, 13.66], [1.47, 8.81, 13.85], [0.72, 9.9, 14.27], [3.61, 9.68, 14.3], [3.13, 0.26, 14.59], [1.15, 11.09, 14.67], [0.67, 1.67, 14.95], [3.56, 1.45, 14.98], [2.81, 2.54, 15.41], [0.99, 6.3, 15.6], [1.42, 2.64, 15.61], [3.3, 4.97, 15.98], [3.11, 11.53, 15.98], [1.42, 7.3, 16.35], [0.99, 3.64, 16.36], [2.81, 7.39, 16.55], [3.56, 8.48, 16.97], [0.67, 8.27, 17.01], [1.15, 11.97, 17.29], [3.13, 9.67, 17.37], [3.61, 0.25, 17.65], [0.72, 0.03, 17.69], [1.47, 1.12, 18.11], [3.29, 4.88, 18.3], [2.85, 1.22, 18.31], [0.98, 3.55, 18.68], [1.16, 10.11, 18.68], [2.85, 5.88, 19.05], [3.29, 2.22, 19.06], [1.47, 5.97, 19.25], [0.72, 7.06, 19.67], [3.61, 6.85, 19.71], [3.12, 10.51, 20.01], [1.15, 8.24, 20.1], [0.67, 11.93, 20.33], [3.56, 11.71, 20.37], [2.81, 12.81, 20.75], [0.98, 3.46, 20.99], [1.43, 12.9, 20.97], [3.31, 2.1, 21.36], [3.1, 8.68, 21.41], [1.42, 4.46, 21.73], [1.0, 0.78, 21.71], [2.81, 4.59, 21.89], [3.56, 5.63, 22.4], [0.68, 5.42, 22.41], [1.14, 9.05, 22.79], [3.15, 6.79, 22.92], [3.58, 10.46, 23.07], [0.69, 10.26, 23.13], [1.44, 11.36, 23.48], [3.36, 2.09, 23.61], [2.84, 11.5, 23.64], [0.98, 0.66, 24.01], [1.14, 7.15, 24.0], [2.96, 3.01, 24.48], [3.27, 12.59, 24.23], [1.57, 3.03, 24.78], [0.8, 4.13, 25.12], [3.72, 3.98, 25.08], [1.33, 5.34, 25.44], [5.44, 4.68, 6.83], [7.94, 6.22, 6.54], [5.0, 5.92, 6.75], [5.79, 7.07, 6.97], [7.59, 10.49, 7.6], [7.16, 7.03, 7.3], [5.26, 9.24, 7.92], [5.45, 2.99, 8.1], [7.18, 11.54, 8.25], [7.57, 7.84, 8.3], [5.79, 11.69, 8.46], [5.03, 12.79, 8.78], [7.93, 12.58, 8.85], [7.49, 3.16, 9.14], [5.47, 0.9, 9.06], [4.99, 4.46, 9.83], [7.88, 4.31, 9.71], [7.12, 5.35, 10.17], [5.26, 9.19, 10.2], [5.75, 5.5, 10.35], [7.58, 7.85, 10.55], [7.38, 1.23, 10.53], [5.7, 10.18, 10.96], [5.31, 6.56, 10.98], [7.08, 10.27, 11.18], [7.83, 11.36, 11.57], [4.94, 11.15, 11.62], [5.42, 1.69, 11.85], [7.4, 12.55, 11.95], [7.88, 3.09, 12.25], [4.99, 2.87, 12.28], [5.74, 3.96, 12.71], [7.57, 7.72, 12.9], [7.13, 4.06, 12.91], [5.25, 6.39, 13.28], [5.44, 12.95, 13.28], [7.13, 8.72, 13.65], [7.57, 5.05, 13.66], [5.74, 8.81, 13.85], [4.99, 9.9, 14.27], [7.88, 9.68, 14.3], [7.4, 0.26, 14.59], [5.43, 11.09, 14.67], [4.95, 1.67, 14.95], [7.84, 1.45, 14.98], [7.09, 2.54, 15.41], [5.26, 6.3, 15.6], [5.7, 2.64, 15.61], [7.58, 4.97, 15.98], [7.39, 11.53, 15.98], [5.7, 7.3, 16.35], [5.26, 3.64, 16.36], [7.09, 7.39, 16.55], [7.84, 8.48, 16.97], [4.95, 8.27, 17.01], [5.43, 11.97, 17.29], [7.4, 9.67, 17.37], [7.88, 0.25, 17.65], [4.99, 0.03, 17.69], [5.74, 1.12, 18.11], [7.57, 4.88, 18.3], [7.13, 1.22, 18.31], [5.25, 3.55, 18.68], [5.44, 10.11, 18.68], [7.13, 5.88, 19.05], [7.57, 2.22, 19.06], [5.74, 5.97, 19.25], [4.99, 7.06, 19.67], [7.88, 6.85, 19.71], [7.4, 10.51, 20.02], [5.43, 8.24, 20.1], [4.95, 11.93, 20.33], [7.84, 11.71, 20.37], [7.08, 12.81, 20.75], [5.27, 3.46, 20.99], [5.7, 12.9, 20.97], [7.58, 2.1, 21.36], [7.36, 8.68, 21.42], [5.71, 4.47, 21.72], [5.28, 0.78, 21.72], [7.09, 4.61, 21.9], [7.84, 5.63, 22.43], [4.95, 5.45, 22.36], [5.4, 9.04, 22.8], [7.45, 6.8, 22.94], [7.86, 10.46, 23.06], [4.96, 10.25, 23.13], [5.71, 11.35, 23.48], [7.69, 2.11, 23.59], [7.11, 11.51, 23.61], [5.27, 0.68, 24.01], [5.39, 7.11, 24.02], [7.24, 3.02, 24.45], [7.53, 12.61, 24.16], [5.85, 3.04, 24.69], [5.09, 4.14, 25.08], [7.99, 4.01, 25.06], [5.61, 5.33, 25.38], [5.69, 10.99, 47.19], [7.85, 3.06, 46.41], [3.69, 3.03, 46.41], [5.86, 4.47, 47.22], [8.07, 0.96, 44.88], [1.5, 12.33, 44.91], [5.79, 12.46, 44.77], [3.48, 0.94, 44.6], [5.67, 4.28, 42.7], [3.65, 2.6, 42.56], [3.65, 9.16, 42.56], [5.92, 10.83, 42.44], [3.78, 0.98, 40.48], [5.79, 12.44, 40.35], [1.52, 12.44, 40.35], [7.81, 0.98, 40.23], [5.67, 10.83, 38.27], [7.93, 2.6, 38.15], [3.65, 2.6, 38.15], [5.92, 4.27, 38.02], [8.05, 0.98, 36.07], [1.52, 12.44, 35.94], [5.79, 12.44, 35.94], [3.53, 0.98, 35.82], [5.67, 4.27, 33.86], [3.65, 2.6, 33.74], [3.65, 9.16, 33.74], [5.92, 10.83, 33.61], [3.77, 1.03, 31.66], [5.78, 12.49, 31.57], [1.52, 12.47, 31.55], [7.8, 1.01, 31.4], [5.59, 10.67, 29.61], [3.62, 8.97, 29.21], [3.7, 2.67, 29.34], [5.94, 4.35, 29.12], [8.01, 1.09, 27.08], [1.47, 12.82, 27.81], [5.87, 12.72, 27.81], [3.59, 0.98, 27.08], [1.42, 4.43, 47.19], [3.58, 9.62, 46.41], [7.97, 9.6, 46.41], [1.58, 11.04, 47.22], [3.8, 7.53, 44.88], [5.78, 5.76, 44.91], [1.51, 5.89, 44.77], [7.76, 7.5, 44.6], [1.39, 10.84, 42.7], [7.93, 9.16, 42.56], [7.93, 2.6, 42.56], [1.64, 4.27, 42.44], [8.05, 7.55, 40.48], [1.52, 5.88, 40.35], [5.79, 5.88, 40.35], [3.53, 7.55, 40.23], [1.39, 4.27, 38.27], [3.65, 9.16, 38.15], [7.93, 9.16, 38.15], [1.64, 10.83, 38.02], [3.78, 7.55, 36.07], [5.79, 5.88, 35.94], [1.52, 5.88, 35.94], [7.81, 7.55, 35.82], [1.39, 10.83, 33.86], [7.93, 9.16, 33.74], [7.93, 2.6, 33.74], [1.64, 4.27, 33.61], [8.07, 7.54, 31.65], [1.5, 5.84, 31.51], [5.81, 5.87, 31.52], [3.52, 7.51, 31.41], [1.36, 4.24, 29.4], [7.88, 2.57, 29.26], [7.93, 9.17, 29.33], [1.69, 10.75, 29.3], [3.65, 7.89, 26.86], [5.62, 6.16, 27.2], [1.52, 6.19, 27.35], [7.75, 7.73, 26.93]], "largest_force_eV_per_A": 0.077}, "notes_on_the_results": {"warnings": ["CaB₂O₄'s bare levels, and so the dipole, are those of its partly filled plane, and may be far from a real surface's. So may the line-up, where the crystals hardly bond.", "r²SCAN all but closes ZnSnSb₂'s gap, so its edges are less sure."]}, "run_times": ["structure search with the learned potential PET-MAD and D3 (276 atoms): 840 s on 16 vCPUs (Intel Xeon).", "r²SCAN+rVV10 potentials and edges of a bulk crystal in our DFT code, 2 runs (8 to 28 atoms): 9 to 10 s each on 16 vCPUs (AMD EPYC).", "HSE06 band edges of a bulk crystal in our DFT code (28 atoms): 10 s on 60 vCPUs (AMD EPYC).", "HSE06 band edges of a bulk crystal in our DFT code (8 atoms): 34 s on 16 vCPUs (Intel Xeon).", "r²SCAN+rVV10 relaxation of a slab in our DFT code, 3 runs (80 to 276 atoms): 115 to 1,028 s each on 16 vCPUs (AMD EPYC, Intel Xeon).", "r²SCAN+rVV10 single point of a slab in our DFT code (276 atoms): 1,013 s on 60 vCPUs (Intel Xeon).", "r²SCAN+rVV10 single point of a slab in our DFT code, 2 runs (80 to 196 atoms): 161 to 235 s each on 16 vCPUs (AMD EPYC, Intel Xeon)."]}